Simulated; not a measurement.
{"formula": "V2Te3", "space_group": "P-1", "property": "orbital make-up of the electronic states", "method": {"name": "r²SCAN, with Löwdin's projections of the states", "program": "our DFT code", "known_error": "In our tests on 61 crystals, our DFT code and VASP agreed within 0.05 eV on a centre and 1 point on a share nine times in ten, but another choice of orbitals often changes a share by 10 to 60% of itself, and typically moves a centre by 0.1 eV, or by 0.3 for an early metal's d and 0.7 for a metal's p."}, "notes": ["Our DFT code projects the states on free atoms' orbitals, made orthogonal by Löwdin's method, and our own script averages over energy, so counts and shares are approximate.", "A shell's centre is the mean energy of the middle 80% of its filled states, over all its element's atoms, and its marks are the means around their 10% and 90% points. Its count includes its share of the bonds, so a formally empty shell has one too.", "Energies are from the Fermi level, and states are counted down to −17 eV. A shell may have gaps between its marks, so its centre is a mean and needn't be a level. Weight in a distant band can pull a mark far out, and the centre too.", "Densities of states are of both spins, and are converged to about 5%, except beside narrow peaks and in dips. Those at the Fermi level are averaged over about 0.1 eV, so beside a steep edge they take in its tail.", "The rest of the states lies in shells that aren't named, such as most elements' outer s, or in no orbital, as between the atoms. Most metals' empty p shells aren't projected on, so their neighbours' counts and shares take in part of that weight.", "These states are calculated without spin–orbit coupling, which would split Te 5p.", "The remaining notes are on the crystal's structure and ground state.", "r²SCAN can give a metal moments that are too large, or that the real one lacks, and can choose the wrong order.", "r²SCAN's large moments on V made several metals' volumes over 5% too large in our tests."], "values": {"filled_shells": {"V 3d": {"electrons_per_atom": 3.8, "centre_eV": -1.51, "lower_mark_eV": -3.8, "upper_mark_eV": -0.4}, "Te 5s": {"electrons_per_atom": 1.8, "centre_eV": -11.19, "lower_mark_eV": -12.1, "upper_mark_eV": -9.0}, "Te 5p": {"electrons_per_atom": 4.5, "centre_eV": -2.83, "lower_mark_eV": -4.7, "upper_mark_eV": -1.1}}, "states_at_the_fermi_level_per_eV_per_atom": 0.26, "mean_states_per_eV_per_atom_in_ranges_from_the_fermi_level": {"−1.5 to 0 eV": 0.88, "−0.3 to 0 eV": 0.45, "0 to 0.3 eV": 0.34, "0 to 1.5 eV": 0.45}, "shares_at_the_fermi_level_percent": {"V 3d": 68, "Te 5p": 29, "Te 5s": 1, "the rest": 2}, "states_at_the_fermi_level_per_eV_per_atom_of_its_element": {"V 3d": 0.44, "Te 5s": 0.005, "Te 5p": 0.12}}, "structure": {"cell": {"a": 7.361, "b": 7.869, "c": 9.293, "alpha": 90.24, "beta": 103.2, "gamma": 104.89}, "sites": [["V", "2i", 0.0194, 0.2463, 0.0295], ["V", "2i", 0.3066, 0.5475, 0.3226], ["V", "2i", 0.3227, 0.113, 0.316], ["V", "2i", 0.332, 0.3244, 0.8237], ["Te", "2i", 0.0283, 0.2529, 0.3201], ["Te", "2i", 0.063, 0.7718, 0.2826], ["Te", "2i", 0.2758, 0.5703, 0.0202], ["Te", "2i", 0.2823, 0.0642, 0.0199], ["Te", "2i", 0.3811, 0.5885, 0.6319], ["Te", "2i", 0.4208, 0.1129, 0.6296]], "relaxed_in": "r²SCAN", "starting_structure": "a guess, made by putting other elements into another crystal's structure, and relaxing or resizing it with learned potentials"}, "ground_state": {"method": "r²SCAN", "program": "our DFT code", "energy_above_hull_meV_per_atom": 4, "magnetic_order": "ferromagnetic"}, "notes_on_the_results": {"notes": ["Within 1.5 eV of the Fermi level the density of states, per eV and atom and averaged over about 0.1 eV, is highest (1.33) at −0.80 eV. Within 1.5 eV of the Fermi level it is lowest (0.25) at +0.50 eV."]}, "run_times": {"this_property": ["Our DFT code, r²SCAN single point with density of states (20 atoms, 100 k-points, 720-point k-mesh for the density of states, spin-polarised): 7.8 min on 16 vCPUs (AMD EPYC)."]}}